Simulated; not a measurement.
{"formula": "Sc7BBr12", "space_group": "R-3", "property": "effective masses", "method": {"name": "r²SCAN+rVV10 without spin–orbit coupling or phonons, as the bare bands' conductivity masses, averaged over each edge's carriers at 300 K", "program": "The DFT code and BoltzTraP2 26.3.1", "known_error": "We have no test on magnets or on bands as narrow as its holes', whose masses depend strongly on the functional, and whose real carriers often hop as small polarons."}, "notes": ["A carrier's mass is the harmonic mean over directions.", "The distance to the next band is the least at one k-point, among the states within 0.1 eV of the edge.", "The masses are averaged over magnetic domains.", "The moments are held in their order, which a real crystal may have lost at 300 K. Another order, even of nearly the same energy, can halve or double a heavy mass.", "The remaining notes are on the crystal's structure and ground state.", "Without a U, the gap in r²SCAN+rVV10 of a compound with moments on an open d shell can be several times too narrow.", "r²SCAN+rVV10 can choose the wrong magnetic order, or give one to a crystal that really has none."], "caution": "Some of these results are doubtful; see the notes after them.", "structure": {"cell": {"a": 13.68, "c": 9.289}, "sites": [["Sc", "3a", 0, 0, 0], ["Sc", "18f", 0.044, 0.1572, 0.3558], ["B", "3b", 0, 0, 0.5], ["Br", "18f", 0.0229, 0.5867, 0.1628], ["Br", "18f", 0.052, 0.1824, 0.8352]], "relaxed_in": "r²SCAN+rVV10", "starting_structure": "a guess, made by putting other elements into another crystal's structure, and relaxing or resizing it with learned potentials"}, "values": {"electron_mass_mₑ": 2.2, "electron_masses_by_direction_mₑ": {"in the ab plane": 3.0, "along c": 1.5}, "electron_density_of_states_mass_mₑ": 2.4, "effective_density_of_conduction_states_at_300_K_per_cm3": 9.2e+19, "distance_to_the_next_conduction_band_of_its_spin_eV": 0.0, "hole_mass_mₑ": 3.5, "hole_masses_by_direction_mₑ": {"in the ab plane": 15, "along c": 1.4}, "hole_density_of_states_mass_mₑ": 3.4, "effective_density_of_valence_states_at_300_K_per_cm3": 1.6e+20, "distance_to_the_next_valence_band_of_its_spin_eV": 0.11}, "ground_state": {"method": "r²SCAN+rVV10", "program": "dft", "energy_above_hull_meV_per_atom": 0, "magnetic_order": "antiferromagnetic"}, "notes_on_the_results": {"notes": ["The gap of these bands, 0.11 eV, is well under HSE06's, 0.78, so their edges may be other states than the real ones, or have other shapes.", "The magnetic cell is twice as large as the crystal's primitive cell. That folds the bands, so the next band can be the same one, brought from another wavevector."]}, "run_times": {"this_property": ["r²SCAN+rVV10 single point with band energies, 5 runs (40 atoms, 108 k-points, spin-polarised): from 1.9 min (bands at 31 k-points) to 5.2 min (bands at 320 k-points) on 16 vCPUs (AMD EPYC), summing to 19 min.", "BoltzTraP2, band interpolation and Boltzmann transport (40 atoms, 16 bands, 514 irreducible k-points): 4 s on 4 vCPUs (AMD EPYC).", "Together these used 5.2 vCPU-hours."]}}